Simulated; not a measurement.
{"title": "Diffusion of Li through Pd₂Si, as an interstitial", "method": "Plane-wave PAW DFT in our DFT code, in a neutral periodic cell of the ideal crystal, of fixed size, at 0 K, with no zero-point energy or spin–orbit coupling. The learned potential PET-OMat-S 1.0 proposed starting structures, and gives none of the values. r²SCAN relaxed them with quicker settings: a 2×2×2 k-mesh, a smearing of 0.2 eV, coarser grids, larger cores for a host's late metals, and plane waves that fade out around 390 eV. r²SCAN's energies are single points at those structures, on a 6×6×5 mesh (interpolated from a coarser one) with that cutoff at 390 eV and a search for lower electronic and magnetic states, and are extrapolated from a smearing of 0.1 eV to none. PBEsol, RPBE and optB86b-vdW gave single points on the coarse mesh, with spin only where r²SCAN has moments and with those structures stretched to each one's own lattice, and take r²SCAN's correction for the mesh.", "search": "The potential found 26 forms and tried 189 paths between them. r²SCAN then made 22 relaxations, screened the saddles that could matter by single points, and made 6 climbing-image elastic bands, from bent starts. No saddle's vibrations were calculated. The search lets the guest push out a host atom that stays near, but adds no other defect to the ideal crystal. This is diffusion through the perfect lattice, while in a real film grain boundaries are often much faster.", "definitions": "The migration barrier is the highest saddle of the lowest path found on which the guest can travel without end, over the defect's lowest form. The highest saddle over the guest's own element is the solution energy plus the barrier. The guest comes from body-centred cubic Li. A relaxation volume is by how much the defect would swell the crystal at a fixed shape (which the bulk modulus also assumes), and directions are on the conventional cell's three axes.", "known_errors": "Interstitials' barriers in compounds haven't been checked against measurements. In tests, a final mesh 1.6 times as dense moved 9 barriers by 0.01 eV on average (0.4% of their size, and 0.03 eV at most), and 21 vacancies' formation energies by 0.03 eV on average (1.4% of their size, and 0.13 eV at most). Cells of twice the size moved 14 barriers by 0.09 eV on average (3.0% of their size, and 0.39 eV at most), and 12 vacancies' formation energies by 0.07 eV on average (2.3% of their size, and 0.29 eV at most). VASP in our DFT code's place moved 7 barriers by 0.01 eV on average (0.3% of their size, and 0.02 eV at most), and 4 vacancies' formation energies by 0.01 eV on average (0.3% of their size, and 0.02 eV at most). The search can miss a lower path or form. Of 53 routes that a test searched again, twice as hard and with other potentials, 4 ended with a saddle or a resting form over 0.1 eV lower, and 2 with one that much higher, by up to 23% of the barrier. ", "host": {"name": "Pd₂Si", "structure": "Fe₂P type", "space_group": "P-62m (189)", "r²SCAN lattice constants, Å": [6.468, 6.468, 3.505], "r²SCAN bulk modulus, GPa": 194, "supercell": "108 sites, at least 11.2 Å from their images", "formation energy, eV per atom": {"r²SCAN": -0.69, "PBEsol": -0.76, "RPBE": -0.66, "optB86b-vdW": -0.67}, "r²SCAN mean Bader charges, e": {"Pd": -0.39, "Si": 0.78}, "r²SCAN chemical potentials, in eV from the pure elements'": {"Pd-rich": {"Pd": 0.0, "Si": -2.08}, "Si-rich": {"Pd": -1.04, "Si": 0.0}}}, "no_result": "The highest saddle of the lowest path wasn't converged in r²SCAN.", "the lowest form, in r²SCAN": {"form": "The guest lies off the sites, 1.75 Å from the nearest. Empty or shared sites: Si (1.8 Å from the guest), Si (1.8 Å from the guest). An atom of Si (2.6 Å from the guest) lies off the sites, 2.4 Å from an atom of Pd. An atom of Si (2.6 Å from the guest) lies off the sites, 2.4 Å from an atom of Pd.", "guest's nearest atoms' distances, Å": {"Pd": [2.43, 2.43, 2.43, 2.87, 2.88, 2.88, 2.88, 2.88, 2.88], "Si": [2.56, 2.56]}, "guest's Bader charge, e": 0.84, "guest's Bader volume, Å³": 3.0, "guest's moment, μB": 0.0, "relaxation volume, Å³": 12.9, "atoms around the guest (x y z from it, Å)": "Pd 2.36 -0.58 0.00; Pd -0.68 2.34 0.00; Pd -1.69 -1.75 0.00; Si 0.00 0.00 2.56; Si 0.00 0.00 -2.56; Pd 0.77 -2.14 1.76; Pd 0.77 -2.14 -1.76; Pd -2.24 0.41 1.76; Pd -2.24 0.41 -1.76; Pd 1.47 1.74 1.76; Pd 1.47 1.74 -1.76"}, "run_times": ["r²SCAN relaxation of the perfect supercell, in our DFT code (108 atoms): 83 s on 16 vCPUs (AMD EPYC).", "r²SCAN single points at the full cutoff, on the fine mesh with a search for lower electronic states, and on the coarse mesh, in our DFT code, 2 runs (108 to 109 atoms): 27 to 28 s each on one H100.", "single points in PBEsol, RPBE, optB86b-vdW, in our DFT code, 2 runs (108 to 109 atoms): 11 s each on one H100.", "relaxations of a reference crystal or molecule in each functional, in our DFT code, 8 runs (1 to 9 atoms): 5 to 43 s each on 8 vCPUs (AMD EPYC, Intel Xeon).", "a search for forms and paths with the learned potential PET-OMat-S 1.0, which only proposes structures (109 atoms): 10,071 s on 8 vCPUs (AMD EPYC).", "a stretch of the search for the lowest path, which is many r²SCAN relaxations and elastic bands, in our DFT code (109 atoms): 385 s on one H100."]}